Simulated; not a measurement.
{"material": "P4/nmm SrHBr(001) on P-3m1 AgBiS₂(0001)", "family": "junctions of semiconductors and insulators", "design": {"substrate": "AgBiS2", "film": "SrHBr", "fit": 1}, "method": "Our DFT code. r²SCAN+rVV10 with PAW at 480 eV and a dipole correction, on two stoichiometric slabs that meet at one interface, in vacuum. A metal's slab is about 12 Å thick, and another's about 18 to 22 Å, or less in the densest crystals. The learned potential PET-MAD, with D3, thins the strained film, relaxes each slab's far face, and searches the placings of a few stored endings. It moves a magnetic metal, and some other magnets, only as a whole, and those thin as a usual metal does. For up to three pairs of endings, DFT then relaxes up to 6 Å on each side of the interface, with the rest of the film rigid, and the same atoms of each slab alone. The values are those of the pair with the highest work of separation less the cost of its two cuts, which is the potential's less what the bare slabs gain in DFT. Band edges are the unstrained bulk crystals' in HSE06, plus spin–orbit shifts from r²SCAN in VASP where an element is as heavy as Cu (in a magnet, only with Se, Br, Te or I). They are lined up by the atoms' potentials in each slab's middle, and followed to the interface along any field there. Where a metal's carriers enter r²SCAN's own bands, they are read just behind the relaxed atoms. The crystals were relaxed once beforehand in VASP's r²SCAN+rVV10, and PET-MAD ranked their faces.", "check_against_measurements": {"summary": "The valence offsets were compared with published measurements on 103 pairs, whatever face was measured, and the conduction offsets on 40, many of them derived from measured gaps. They were 0.91 and 0.93 eV off (root mean square). Half of the valence offsets were within 0.38 eV, but 19 missed by over 1 eV, and the worst by 3.9 eV. Sorted afterwards, those with a face that is said to be made neutral by a partly filled plane, or with a warning of a field, did no better than predicting no change, and those with a gap of over 6 eV were about 1.2 eV off. The work and the dipole are unchecked. About a fifth of the library was added after this comparison: most of its magnets, ordered alloys and semimetals, every crystal of over 24 atoms, and those with Pr, Nd or a noble gas.", "properties": {"valence offset": {"bar": "missed, with a mean error in a change of 0.92 eV, against a bar of 0.35 and 1.76 for predicting no change", "least_change_taken_as_resolved": "0.95 eV"}, "conduction offset": {"bar": "missed, with a mean error in a change of 0.70 eV, against a bar of 0.35 and 1.42 for predicting no change", "least_change_taken_as_resolved": "0.95 eV"}}}, "no_result": "The band edges of bulk AgBiS₂ couldn't be calculated, so no DFT was run on the interface. The electrons did not reach self-consistency.", "run_times": ["structure search with the learned potential PET-MAD and D3 (234 atoms): 287 s on 16 vCPUs (AMD EPYC).", "r²SCAN+rVV10 potentials and edges of a bulk crystal in our DFT code, 2 runs (6 to 12 atoms): 4 to 5 s each on 16 vCPUs (AMD EPYC).", "HSE06 band edges of a bulk crystal in our DFT code, 2 runs (6 to 12 atoms): 7 to 21 s each on 16 vCPUs (AMD EPYC, Intel Xeon)."]}